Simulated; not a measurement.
{"formula": "Y2RuAg2", "space_group": "I4/mmm", "property": "orbital make-up of the electronic states", "method": {"name": "r²SCAN, with Löwdin's projections of the states", "program": "our DFT code", "known_error": "In our tests on 61 crystals, our DFT code and VASP agreed within 0.05 eV on a centre and 1 point on a share nine times in ten, but another choice of orbitals often changes a share by 10 to 60% of itself, and typically moves a centre by 0.1 eV, or by 0.3 for an early metal's d and 0.7 for a metal's p."}, "notes": ["Our DFT code projects the states on free atoms' orbitals, made orthogonal by Löwdin's method, and our own script averages over energy, so counts and shares are approximate.", "A shell's centre is the mean energy of the middle 80% of its filled states, over all its element's atoms, and its marks are the means around their 10% and 90% points. Its count includes its share of the bonds, so a formally empty shell has one too.", "Energies are from the Fermi level, and states are counted down to −12 eV, or −17 for Y 4d. A shell may have gaps between its marks, so its centre is a mean and needn't be a level. Weight in a distant band can pull a mark far out, and the centre too.", "Densities of states are of both spins, and are converged to about 5%, except beside narrow peaks and in dips. Those at the Fermi level are averaged over about 0.1 eV, so beside a steep edge they take in its tail.", "The rest of the states lies in shells that aren't named, such as most elements' outer s, or in no orbital, as between the atoms. Most metals' empty p shells aren't projected on, so their neighbours' counts and shares take in part of that weight.", "The d shell of Y is wide enough to take in part of the neighbours' states, so its weight in the filled states and at the Fermi level can be too high."], "structure": {"cell": {"a": 3.513, "c": 16.689}, "sites": [["Y", "4e", 0, 0, 0.4025], ["Ru", "2a", 0, 0, 0], ["Ag", "4e", 0, 0, 0.2082]], "relaxed_in": "r²SCAN", "starting_structure": "a guess, made by putting other elements into another crystal's structure, and relaxing or resizing it with learned potentials"}, "values": {"filled_shells": {"Y 4d": {"electrons_per_atom": 2.1, "centre_eV": -1.99, "lower_mark_eV": -4.6, "upper_mark_eV": -0.5}, "Ru 4d": {"electrons_per_atom": 7.5, "centre_eV": -1.79, "lower_mark_eV": -2.7, "upper_mark_eV": -1.0}, "Ag 4d": {"electrons_per_atom": 9.8, "centre_eV": -5.14, "lower_mark_eV": -6.0, "upper_mark_eV": -4.2}}, "states_at_the_fermi_level_per_eV_per_atom": 0.4, "mean_states_per_eV_per_atom_in_ranges_from_the_fermi_level": {"−1.5 to 0 eV": 0.66, "−0.3 to 0 eV": 0.36, "0 to 0.3 eV": 0.39, "0 to 1.5 eV": 0.49}, "shares_at_the_fermi_level_percent": {"Y 4d": 47, "Ru 4d": 18, "Ag 4d": 2, "the rest": 33}, "states_at_the_fermi_level_per_eV_per_atom_of_its_element": {"Y 4d": 0.48, "Ru 4d": 0.35, "Ag 4d": 0.024}}, "ground_state": {"method": "r²SCAN", "program": "our DFT code", "energy_above_hull_meV_per_atom": 0, "magnetic_order": "none"}, "notes_on_the_results": {"notes": ["Within 1.5 eV of the Fermi level the density of states, per eV and atom and averaged over about 0.1 eV, is highest (1.51) at the lower end of that range. Within 1.5 eV of the Fermi level it is lowest (0.29) at +0.40 eV."]}, "run_times": {"this_property": ["Our DFT code, r²SCAN single point with density of states (5 atoms, 10×10×10 k-mesh, 19×19×19 k-mesh for the density of states): 16 s on 16 vCPUs (AMD EPYC)."]}}